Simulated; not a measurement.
{"formula": "FrNbOBr4", "space_group": "C2", "property": "band gap", "method": {"name": "HSE06, without phonons or spin–orbit coupling, but for the values that name the coupling", "program": "dft", "known_error": "In our tests on 25 oxides of early transition metals to which it gave 2 to 4 eV, HSE06 missed the measured gap, mostly an edge of absorption, by 0.4 eV on average, and was usually too wide."}, "notes": ["The change that spin–orbit coupling makes to the gap is from HSE06 made self-consistent with it.", "Coordinates of k are in the reciprocal axes of the conventional cell.", "The remaining notes are on the crystal's structure and ground state.", "Nearly all the compounds of Fr from which the hull is built are copies of like elements' compounds, so a missing competing phase is likelier than usual."], "values": {"band_gap_eV": 2.8, "gap_type": "indirect, but nearly direct", "valence_top_at": "Γ", "conduction_bottom_at": "zone-boundary point k = (1, 0, 0)", "least_direct_gap_eV": 2.82, "least_direct_gap_at": "Γ", "band_gap_with_spin_orbit_eV": 2.62, "gap_type_with_spin_orbit": "indirect", "least_direct_gap_with_spin_orbit_eV": 2.66}, "structure": {"cell": {"a": 12.949, "b": 4.074, "c": 8.548, "beta": 110.8}, "sites": [["Fr", "2a", 0, 0, 0], ["Nb", "2b", 0, 0.4272, 0.5], ["O", "2b", 0, 0.998, 0.5], ["Br", "4c", 0.1418, 0.5067, 0.3616], ["Br", "4c", 0.1553, 0.5018, 0.7871]], "relaxed_in": "r²SCAN+rVV10", "starting_structure": "a guess, made by putting other elements into another crystal's structure, with its cell estimated from like compounds, by learned potentials and a fit to DFT's volumes"}, "ground_state": {"method": "r²SCAN+rVV10", "program": "dft", "energy_above_hull_meV_per_atom": 10, "band_gap_eV": 2.1, "band_gap_with_spin_orbit_eV": 1.96, "magnetic_order": "none"}, "run_times": {"this_property": ["HSE06 single point with band energies, 2 runs (7 atoms): 11 s (20 k-points, bands at 3 k-points) and 21 s (60 k-points, bands at 6 k-points) on 16 vCPUs (Intel Xeon).", "HSE06+SOC single point with band energies (7 atoms, 20 k-points, bands at 3 k-points): 4.6 min on 32 vCPUs (Intel Xeon).", "Together these used 2.6 vCPU-hours."]}}